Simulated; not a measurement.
{"material": "P-3m1 Sc₂C(01-11) on R-3m AgInO₂(01-12)", "family": "metals on semiconductors and insulators", "design": {"substrate": "AgInO2", "film": "Sc2C", "fit": 1}, "method": "One abrupt interface between two stoichiometric slabs in vacuum, at 0 K, with the film strained to the substrate. Indices are on the axes of each space group's standard setting. Each crystal was relaxed beforehand in r²SCAN+rVV10 in VASP. The learned potential PET-MAD ranked its faces and endings, and with D3 chose the arrangement, and but for magnetic metals and some other magnets set the film's thinning and inner displacements and each slab's far face, which DFT holds as they are. r²SCAN+rVV10 in our DFT code (PAW, 480 eV, dipole correction) relaxed up to 6 Å on each side of the interface, and the same atoms of each slab alone, for up to three pairs of endings. The values are those of the pair with the highest work of separation less the cost of its two cuts, which is the potential's less what the bare slabs gain in DFT. Band edges are those of the unstrained bulk crystals in HSE06, plus any spin–orbit shift from r²SCAN in VASP, lined up by the atoms' potentials in each slab's middle, and followed to the interface along any field there.", "check_against_measurements": {"summary": "The barriers were compared with published measurements on 249 pairs, whatever face was measured and with a pair's two barriers related by its measured gap, and were 0.45 eV off for electrons and 0.53 for holes (root mean square), with the largest misses on wide gaps. Their differences between two substrates under one metal beat predicting none, though for electrons only narrowly without the gaps of over 5 eV, but those between two metals on one substrate didn't: they were 0.44 eV off against 0.38, though 70% of those measured at 0.2 eV or more had the right sign. The works were compared with those of 62 pairs, mostly from liquid drops on ceramics or glass and then raised by 28% (the median by which the solid metals' calculated surface energies exceed their liquids' measured surface tensions), and were 0.76 J/m² too high on average, most of all on nitrides, SiC and diamond, and their differences were worse than predicting none (1.04 against 0.54 J/m²). The dipole is unchecked. Where two metals' barriers were calculated to differ by 0.65 eV or more, the measured difference was typically a third of that, so a ranking of metals is the calculation's, and may not hold in real contacts. The 25 electron barriers that were calculated at 0.6 eV or less, with 1.5 eV or more for holes, were 0.5 eV too low on average. About a fifth of the library was added after this comparison: most of its magnets, ordered alloys and semimetals, every crystal of over 24 atoms, and those with Pr, Nd or a noble gas. Eleven electron barriers with those metals, seven of them Cr's, were then 0.77 eV off, or 0.43 without Cr on BN, which was 2.2 eV too low. Three more were stopped unfinished.", "properties": {"electron barrier": {"bar": "missed, with an error in a change of substrate of 0.63 eV, against a bar of 0.40 and 1.31 for predicting no change", "least_change_taken_as_resolved": "0.65 eV"}, "hole barrier": {"bar": "missed, with an error in a change of substrate of 0.80 eV, against a bar of 0.40 and 1.71 for predicting no change", "least_change_taken_as_resolved": "0.8 eV"}}, "failed": {"a barrier's change between two metals on one substrate": "an error of 0.44 eV, against a bar of 0.40 and 0.38 for predicting no change", "work of separation": "an error in a change of 1.04 J/m², against a bar of 0.45 and 0.54 for predicting no change"}}, "known_limit": "Against measurements of liquid metals on crystals with a gap, this method's works of separation did worse than predicting no change. They are those of ideal, clean faces, and can be many times the measured ones, above all on diamond, SiC and nitrides. Our DFT code often warns that a k-mesh, which is shifted off Γ, lacks the crystal's symmetry. For 107 bulk crystals with that warning, the HSE06 gaps were within 0.1 eV of VASP's. Its effect on the slabs is untested.", "warnings": ["Nothing tests how far the two crystals would react in time, or whether this interface could be grown. Other faces, endings or oxygen contents can give very different values."], "caution": "Some of these results are doubtful; see the notes after them.", "substrate": {"formula": "AgInO2", "space_group": "R-3m", "lattice_lengths_A": [3.275, 3.275, 18.912], "face": "(01-12)", "cells_in_the_ending": 1, "outer_planes_before_relaxing": "O, AgIn at 0.6 Å, O at 1.2 Å, O at 2.7 Å", "on_the_relaxed_bare_face": "each element's outermost atom lies at a depth of 0.0 Å for O, 0.6 Å for In and 0.7 Å for Ag", "hse06_gap_eV": 1.62, "r2scan_rvv10_gap_without_spin_orbit_coupling_eV": 0.7, "spin_orbit_coupling_included": true, "bare_ionisation_energy_eV": 6.28, "bare_electron_affinity_eV": 4.66}, "film": {"formula": "Sc2C", "space_group": "P-3m1", "lattice_lengths_A": [3.322, 3.322, 5.645], "face": "(01-11)", "cells_in_the_ending": 1, "outer_planes_before_relaxing": "ScC, Sc at 0.6 Å, ScC at 2.7 Å", "on_the_relaxed_bare_face": "each element's outermost atom lies at a depth of 0.0 Å for Sc and 0.2 Å for C", "note": "The lattice lengths are the unstrained crystal's, and the bare levels the strained film's.", "bare_work_function_eV": 3.09}, "fit": "2 cells of Sc₂C(01-11) on 2 of AgInO₂(01-12), with [2-1-10] along [2-1-10], in 43.1 Å² and 102 atoms; the film is strained by +3.9% and −1.4% in the plane and −0.9% along its normal", "values": {"electron_barrier_eV": -0.49, "hole_barrier_eV": 2.11, "work_of_separation_J_per_m2": 5.07, "shortest_distance_across_A": 2.02, "interface_dipole_eV": -1.09}, "standard_errors": {"electron_barrier_eV": 0.49, "hole_barrier_eV": 0.49, "interface_dipole_eV": 0.49}, "definitions": {"electron_barrier_eV": "The substrate's conduction edge less the Fermi level.", "hole_barrier_eV": "The Fermi level less the substrate's valence edge.", "work_of_separation_J_per_m2": "The energy to part the interface into two relaxed slabs, with the film still strained.", "shortest_distance_across_A": "The shortest distance between an atom of the substrate and one of the film.", "interface_dipole_eV": "How far joining raises the film's levels against the substrate's, from where a common vacuum level puts them.", "standard_errors": "Rough allowances for tied endings, a field in a slab, charge in r²SCAN's bands or a semimetal's gap on the k-mesh. They aren't statistical, and leave out the method's own error."}, "search": ["the learned potential PET-MAD, with D3's dispersion, relaxed 32 placings, and has a work of separation of 5.17 J/m² for this one", "AgInO₂ ends, before relaxing and in one cell of its face, in O, AgIn at 0.6 Å, O at 1.2 Å, O at 2.7 Å", "Sc₂C ends, before relaxing and in one cell of its face, in ScC, Sc at 0.6 Å, ScC at 2.7 Å"], "other_endings": [], "bonding": "shortest distance across 2.02 Å (Sc–O, the film's atom first); contacts within 1.17 times their covalent radii and 0.7 Å of both atoms' shortest: Sc–O 23.2 per nm² at 2.02–2.20 Å, C–Ag 4.6 per nm² at 2.32 Å", "structure": {"cell_A": [[3.275, 0.0, 0.0], [0.0, 13.163, 0.0], [0.0, 0.0, 48.0]], "symbols": "O Ag In O O Ag In O O Ag In O O Ag In O O Ag In O O Ag In O O Ag In O O Ag In O O Ag In O O Ag In O O Ag In O O Ag In O O Ag In O O Ag In O O Ag In O O Ag In O O Ag In O O Ag In O Sc C Sc Sc C Sc Sc C Sc Sc C Sc Sc C Sc Sc C Sc Sc C Sc Sc C Sc Sc C Sc Sc C Sc", "substrate_atoms": 72, "positions_from_the_learned_potential_A": [[3.27, 2.05, 6.71], [0.0, 0.08, 7.4], [1.64, 3.17, 7.35], [3.28, 4.59, 7.81], [1.64, 2.88, 9.48], [1.64, 0.89, 10.07], [0.0, 4.2, 9.98], [1.64, 5.47, 10.6], [0.0, 3.68, 12.11], [0.0, 1.69, 12.71], [1.64, 4.98, 12.71], [0.0, 6.29, 13.3], [1.64, 4.49, 14.83], [1.64, 2.51, 15.42], [0.0, 5.8, 15.42], [1.64, 0.52, 16.02], [0.0, 5.31, 17.55], [0.0, 3.32, 18.14], [1.64, 0.03, 18.14], [0.0, 1.33, 18.74], [1.64, 6.12, 20.26], [1.64, 4.14, 20.86], [0.0, 0.85, 20.86], [1.64, 2.15, 21.46], [0.0, 0.36, 22.98], [0.0, 4.95, 23.58], [1.64, 1.66, 23.58], [0.0, 2.96, 24.17], [1.82, 1.25, 25.79], [1.61, 5.81, 26.12], [0.21, 2.52, 26.29], [1.87, 3.82, 26.68], [0.47, 2.75, 28.84], [2.56, 0.02, 29.07], [2.16, 4.28, 28.72], [0.8, 4.1, 31.7], [3.27, 8.63, 6.71], [0.0, 6.66, 7.4], [1.64, 9.75, 7.35], [3.28, 11.18, 7.81], [1.64, 9.46, 9.48], [1.64, 7.47, 10.07], [0.0, 10.78, 9.98], [1.64, 12.05, 10.6], [0.0, 10.26, 12.11], [0.0, 8.27, 12.71], [1.64, 11.56, 12.71], [0.0, 12.87, 13.3], [1.64, 11.08, 14.83], [1.64, 9.09, 15.42], [0.0, 12.38, 15.42], [1.64, 7.1, 16.02], [0.0, 11.89, 17.55], [0.0, 9.9, 18.14], [1.64, 6.61, 18.14], [0.0, 7.92, 18.74], [1.64, 12.71, 20.26], [1.64, 10.72, 20.86], [0.0, 7.43, 20.86], [1.64, 8.73, 21.46], [0.0, 6.94, 22.98], [0.0, 11.53, 23.58], [1.64, 8.24, 23.58], [0.0, 9.55, 24.17], [1.46, 7.83, 25.79], [1.67, 12.39, 26.1], [3.06, 9.1, 26.29], [1.4, 10.4, 26.67], [2.8, 9.34, 28.84], [0.69, 6.59, 29.06], [1.11, 10.87, 28.71], [2.47, 10.69, 31.69], [2.45, 12.99, 41.29], [2.45, 7.84, 41.08], [0.82, 9.4, 40.96], [2.46, 7.85, 38.84], [0.82, 9.43, 38.7], [2.46, 10.99, 38.49], [0.82, 9.33, 36.45], [2.46, 10.88, 36.19], [0.82, 12.43, 35.93], [2.46, 10.78, 33.83], [0.82, 12.35, 33.73], [0.82, 7.33, 33.49], [0.83, 12.17, 31.51], [2.42, 0.77, 31.32], [2.52, 8.77, 30.8], [0.81, 6.41, 41.29], [0.81, 1.26, 41.08], [2.45, 2.82, 40.96], [0.82, 1.27, 38.84], [2.46, 2.85, 38.7], [0.82, 4.41, 38.49], [2.46, 2.75, 36.45], [0.82, 4.3, 36.19], [2.46, 5.85, 35.93], [0.81, 4.2, 33.84], [2.45, 5.77, 33.73], [2.46, 0.75, 33.5], [2.44, 5.59, 31.51], [0.85, 7.35, 31.31], [0.75, 2.19, 30.81]], "relaxed_positions_A": [[3.27, 2.05, 6.71], [0.0, 0.08, 7.4], [1.64, 3.17, 7.35], [3.28, 4.59, 7.81], [1.64, 2.88, 9.48], [1.64, 0.89, 10.07], [0.0, 4.2, 9.98], [1.64, 5.47, 10.6], [0.0, 3.68, 12.11], [0.0, 1.69, 12.71], [1.64, 4.98, 12.71], [0.0, 6.29, 13.3], [1.64, 4.49, 14.83], [1.64, 2.51, 15.42], [0.0, 5.8, 15.42], [1.64, 0.52, 16.02], [0.0, 5.31, 17.55], [0.0, 3.32, 18.14], [1.64, 0.03, 18.14], [0.0, 1.33, 18.74], [1.64, 6.12, 20.26], [1.64, 4.14, 20.86], [0.0, 0.85, 20.86], [1.64, 2.15, 21.46], [0.0, 0.36, 22.98], [0.0, 4.95, 23.58], [1.64, 1.66, 23.58], [0.0, 2.96, 24.17], [1.75, 1.17, 25.74], [1.64, 5.68, 25.99], [0.14, 2.45, 26.28], [1.81, 3.72, 26.79], [0.42, 2.9, 29.15], [2.56, 0.06, 29.31], [2.1, 4.31, 28.79], [0.82, 4.19, 31.87], [3.27, 8.63, 6.71], [0.0, 6.66, 7.4], [1.64, 9.75, 7.35], [3.28, 11.18, 7.81], [1.64, 9.46, 9.48], [1.64, 7.47, 10.07], [0.0, 10.78, 9.98], [1.64, 12.05, 10.6], [0.0, 10.26, 12.11], [0.0, 8.27, 12.71], [1.64, 11.56, 12.71], [0.0, 12.87, 13.3], [1.64, 11.08, 14.83], [1.64, 9.09, 15.42], [0.0, 12.38, 15.42], [1.64, 7.1, 16.02], [0.0, 11.89, 17.55], [0.0, 9.9, 18.14], [1.64, 6.61, 18.14], [0.0, 7.92, 18.74], [1.64, 12.71, 20.26], [1.64, 10.72, 20.86], [0.0, 7.43, 20.86], [1.64, 8.73, 21.46], [0.0, 6.94, 22.98], [0.0, 11.53, 23.58], [1.64, 8.24, 23.58], [0.0, 9.55, 24.17], [1.52, 7.75, 25.74], [1.64, 12.26, 25.99], [3.13, 9.03, 26.28], [1.46, 10.3, 26.79], [2.85, 9.48, 29.16], [0.72, 6.64, 29.31], [1.18, 10.89, 28.79], [2.45, 10.77, 31.87], [2.45, 12.99, 41.47], [2.45, 7.84, 41.26], [0.81, 9.4, 41.14], [2.45, 7.85, 39.02], [0.82, 9.42, 38.88], [2.46, 10.99, 38.67], [0.82, 9.32, 36.64], [2.46, 10.88, 36.37], [0.82, 12.42, 36.11], [2.45, 10.8, 33.99], [0.82, 12.39, 33.91], [0.83, 7.37, 33.69], [0.82, 12.22, 31.68], [2.44, 0.8, 31.5], [2.51, 8.82, 31.04], [0.81, 6.41, 41.47], [0.81, 1.26, 41.26], [2.45, 2.82, 41.14], [0.82, 1.26, 39.02], [2.45, 2.84, 38.88], [0.82, 4.4, 38.67], [2.45, 2.74, 36.64], [0.82, 4.3, 36.37], [2.46, 5.84, 36.11], [0.82, 4.22, 33.99], [2.46, 5.81, 33.91], [2.45, 0.79, 33.69], [2.45, 5.63, 31.68], [0.84, 7.38, 31.5], [0.77, 2.24, 31.04]], "largest_force_eV_per_A": 0.032}, "notes_on_the_results": {"warnings": ["The Fermi level has reached r²SCAN's own conduction band, whose carriers hold it back, so the barriers are less sure. The edges are read just behind the relaxed atoms.", "A negative barrier's size isn't reliable, since the edges were corrected after the charge had settled, and the k-mesh misses the band's extremum. It means that there is little or no barrier, and that the other is about the gap.", "The joined cell has rearranged, moving an atom of O in AgInO₂ by 2.5 Å, and another search could end elsewhere.", "The crystals have begun to react or mix, and the values include that. These atoms have lost at least half of their shortest bonds to their own crystal, and are bonded to the other: 4 O of AgInO₂ (from In to Sc) and 2 Ag of AgInO₂ (from O to C)."]}, "run_times": ["structure search with the learned potential PET-MAD and D3 (102 atoms): 201 s on 16 vCPUs (AMD EPYC).", "r²SCAN+rVV10 potentials and edges of a bulk crystal in our DFT code (4 atoms): 7 s on 16 vCPUs (Intel Xeon).", "HSE06 band edges of a bulk crystal in our DFT code (4 atoms): 6 s on 16 vCPUs (AMD EPYC).", "r²SCAN+rVV10 relaxation of a slab in our DFT code, 3 runs (30 to 102 atoms): 57 to 612 s each on 16 vCPUs (Intel Xeon).", "r²SCAN+rVV10 single point of a slab in our DFT code, 3 runs (30 to 102 atoms): 65 to 295 s each on 16 vCPUs (Intel Xeon)."]}